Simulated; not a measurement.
{"property": "cleavage with guests", "host": "TaN", "host_structure": "WC-type", "plane": "(1 0 -1 0)", "guest": "Pt on Ta sites", "coverage": "2.95 per nm², which is 1 in 4 of the plane's own cells", "series": ["The cleavage of WC-type TaN on (1 0 -1 0), with guests on Ta sites, 1 in 4 cells", "The cleavage of WC-type TaN on (1 0 -1 0), with Pt on Ta sites"], "definition": "The guests lie in an ordered sheet at the cut. The work of separation is the energy to part the crystal at a cut, per unit area, and so is the sum of the two new faces' energies. The rigid one moves the two sides apart with no atom relaxed, and the traction is its slope with the opening. The relaxed work's change for each guest is the guest's energy on the new face less that in the crystal, which is the segregation energy in Rice and Wang's theory of embrittlement. A negative one weakens the crystal. The number of guests is fixed, as in a fast fracture, and every cell is neutral. The relaxed work takes them from their lowest form in the crystal to their lowest on a face, and the rigid one parts the crystal as it has relaxed around them. The rigid values are those of one cut. The cut one layer further along, or one that leaves the guests on the other half, can be weaker. Other defects of the same atoms in the crystal, such as an interstitial guest beside a vacancy, weren't searched, and may be lower. The z axis is the plane's normal, so a slab's upper face is (1 0 -1 0).", "method": "r²SCAN in VASP 6.6.1 (a patched build), on 40 sites that are 12.7 Å thick, in a cell of 5.87 × 6.47 Å at 63°, with about 12.5 Å of vacuum once they're apart. The learned potential PET-MAD ranked the plane's cuts, of which r²SCAN's lowest was taken, and searched the clean faces for a reconstruction in this cell. It then relaxed the guest from the faces' outermost Ta sites, and from each sort of Ta site in the crystal, in 34 relaxations. r²SCAN relaxed the lowest forms, and every value and structure here is DFT's. In the crystal the plane's lattice and the cell's lean were held, and its height relaxed on the coarser mesh, so the traction at no opening isn't quite zero. Moments were tried with the guest in the crystal and on a face. In the guest's relaxations, the host's own atoms were given moments only on a face whose clean form has some. Proposed forms in which a layer peels off were left out, since in a metastable crystal they begin another phase. So were clean faces on which the search's heat or hard shakes had put an atom on another element's site, or sunk one metal below another, which takes diffusion. The slab's middle, with 8 of its atoms, was held as in the crystal. The rest was relaxed on 16 k-points, and the energy is on 48 k-points, with Methfessel–Paxton smearing of 0.2 eV and, where its faces differ, a dipole correction. A relaxation had that only if the slab has a gap and its two vacuum levels differ by over 1 eV. The closed cell has the same points in the plane, and its cut was opened by lengthening its third vector, with fewer points along that as it opens, which can move the curve's tail by up to 3% of the work. All values are from plane waves to 600 eV and the PAW datasets Ta_sv_GW, N_GW_new and Pt_sv_GW. Stresses were corrected for the basis's Pulay stress. Moments, parallel on each face, were tried on any d elements among the atoms that lose bonds, and then also on any C or N that loses about three or more. A magnetic state is given if it's over 4 meV lower, so where moments are just setting in, a traction can be too high by a few per cent of the peak. PBEsol, RPBE and r²SCAN+rVV10 repeated the key energies, and the traction at r²SCAN's peak, as single points on its structures, strained to their own lattices, but for r²SCAN+rVV10, which is on r²SCAN's. The other functionals had the starting moments of r²SCAN's magnetic states, and tried no others. Bader's charges are from critic2. Neighbours are listed out to 2.72 Å, or to 1.22 times the nearest one's distance if that is more, and gaps are those on the k-mesh. There is no spin–orbit coupling, zero-point motion or temperature.", "known_errors": "Values of this sort haven't been checked against measurements. In a few tests, a finer k-mesh, a thicker slab or single points in a second code, our DFT code, moved a guest's change in the relaxed work by about 0.01 eV, or under 1% of its cell's work. A harder search of 9 random cases moved none by over 0.01 eV. Those forms are included, but a face, or a guest on a site, may have a lower one too. The changes in the rigid work and the traction depend far more on the guest's form, and on how it lies to the cut: with N in AlN, two equally low forms give the first as 0.0 and −1.0 eV. ", "doubts": ["Some of these results are doubtful; see the notes after them."], "change_in_the_relaxed_work_eV_per_guest": {"r2SCAN": -1.77, "PBEsol": -1.26, "RPBE": -1.33, "r2SCAN+rVV10": -1.74}, "agreement_on_that_change": "The methods agree on the sign. They span 0.51 eV, or 33% of their mean size.", "change_in_the_relaxed_work_percent": {"r2SCAN": -20.1, "PBEsol": -14.3, "RPBE": -21.2, "r2SCAN+rVV10": -16.7}, "change_in_the_rigid_work_eV_per_guest": {"r2SCAN": -4.89, "PBEsol": -4.22, "RPBE": -4.27, "r2SCAN+rVV10": -4.9}, "change_in_the_peak_traction_percent": {"r2SCAN": -33.3, "PBEsol": -31.6, "RPBE": -34.8, "r2SCAN+rVV10": -32.1}, "agreement_on_the_traction's_change": "The methods agree on the sign. They span 3.2 percentage points, or 10% of their mean size.", "relaxed_work_of_separation_J_per_m2": {"with_guests": {"r2SCAN": 3.33, "PBEsol": 3.6, "RPBE": 2.3, "r2SCAN+rVV10": 4.11}, "clean": {"r2SCAN": 4.17, "PBEsol": 4.2, "RPBE": 2.92, "r2SCAN+rVV10": 4.94}}, "peak_traction_GPa": {"with_guests": {"r2SCAN": 42.0, "PBEsol": 43.0, "RPBE": 36.1, "r2SCAN+rVV10": 44.1}, "clean": {"r2SCAN": 62.9, "PBEsol": 63.0, "RPBE": 55.3, "r2SCAN+rVV10": 65.0}}, "cut": {"bonds_broken_in_the_cell": "8 Ta–N of 2.23 Å", "outermost_atoms": "4 N on the upper face and 4 Ta on the lower", "gap_between_its_atomic_planes_ang": 1.7}, "perfect_crystal_r2SCAN": {"space_group": "P-6m2 (187)", "conventional_cell_to_which_the_indices_refer": {"a_ang": 2.936, "c_ang": 2.885, "gamma": 120.0}, "atoms": [{"element": "Ta", "neighbours_ang": "6 N at 2.226", "bader_charge_e": 1.64}, {"element": "N", "neighbours_ang": "6 Ta at 2.226", "bader_charge_e": -1.64}]}, "guest_in_the_crystal_r2SCAN": {"distance_from_the_cut's_middle_ang": 0.9, "neighbours_ang": "2 N at 2.245, 1 N at 2.267, 2 N at 2.562, 1 N at 2.600, 1 Ta at 2.610", "bader_charge_e": -0.2, "expansion_along_the_normal_ang": 0.05, "starts_on_the_coarser_mesh": [{"start": "one of the search's", "energy_eV": 0.14, "distance_from_the_cut's_middle_ang": 0.92, "neighbours_ang": "4 N at 2.401, 2 N at 2.445, 2 Ta at 2.799, 2 Ta at 2.897"}, {"start": "one of the search's", "ended": "as the one given"}], "structure": {"cell_ang": [[0.0, -5.872, 0.0], [5.769, -2.936, 0.0], [0.0, -1.468, 12.76]], "atoms_ang": ["N -1.548 0.150 1.771", "Ta 0.001 -2.945 3.371", "N -1.428 -1.456 4.243", "Ta 0.001 -4.391 5.958", "N -1.432 -2.923 6.805", "Ta 0.003 -5.859 8.509", "N -1.427 -4.399 9.357", "Ta 0.004 -7.352 11.081", "N -1.443 -5.859 11.938", "Ta 2.759 -1.456 0.864", "N 1.534 0.139 1.779", "Ta 2.883 -2.933 3.427", "N 1.429 -1.456 4.244", "Ta 2.885 -4.392 5.965", "N 1.435 -2.923 6.804", "Ta 2.889 -5.859 8.495", "N 1.433 -4.399 9.352", "Ta 2.885 -7.333 11.028", "N 1.424 -5.859 11.933", "Ta 5.747 -1.457 0.913", "N 4.222 -0.127 1.771", "Ta 5.770 -2.904 3.371", "N 4.347 -1.456 4.274", "Ta 5.771 -4.392 5.939", "N 4.338 -2.925 6.806", "Ta 5.772 -5.859 8.511", "N 4.342 -4.383 9.356", "Ta 5.773 -7.300 11.082", "N 4.262 -5.859 11.748", "Ta 8.671 -1.456 0.877", "N 7.303 -0.116 1.779", "Ta 8.653 -2.915 3.427", "N 7.189 -1.456 4.275", "Ta 8.657 -4.392 5.962", "N 7.205 -2.924 6.804", "Ta 8.657 -5.859 8.497", "N 7.202 -4.382 9.351", "Ta 8.655 -7.321 11.028", "N 7.301 -5.859 11.753", "Pt -0.257 -1.457 0.880"]}}, "guest_on_a_face_r2SCAN": {"face": "lower", "height_over_the_host's_outermost_atom_ang": -1.49, "neighbours_ang": "2 N at 2.122, 2 Ta at 2.686", "bader_charge_e": -0.84, "work_function_eV": {"upper_face": 5.45, "lower_face": 4.61}, "starts_on_the_coarser_mesh": [{"start": "one of the search's", "ended": "as the one given"}], "structure": {"cell_ang": [[0.0, -5.872, 0.0], [5.769, -2.936, 0.0], [0.0, 0.0, 23.5]], "atoms_ang": ["N 0.008 -0.290 6.420", "Ta -0.010 -2.949 8.835", "N -1.436 -1.472 9.650", "Ta 0.000 -4.404 11.335", "N -1.442 -2.936 12.183", "Ta -0.001 -5.872 13.889", "N -1.442 -4.406 14.731", "Ta 0.000 -7.339 16.488", "N -1.443 -5.873 17.088", "Ta 4.014 -2.136 6.155", "N 2.877 -0.290 6.420", "Ta 2.895 -2.949 8.835", "N 1.442 -1.482 9.673", "Ta 2.885 -4.404 11.335", "N 1.442 -2.936 12.183", "Ta 2.886 -5.872 13.889", "N 1.442 -4.406 14.731", "Ta 2.885 -7.339 16.488", "N 1.442 -5.873 17.087", "Ta 7.211 -1.496 6.199", "N 5.424 -0.848 5.354", "Ta 5.733 -2.887 8.641", "N 4.321 -1.472 9.650", "Ta 5.769 -4.404 11.335", "N 4.327 -2.936 12.183", "Ta 5.770 -5.873 13.891", "N 4.327 -4.406 14.731", "Ta 5.768 -7.339 16.490", "N 4.327 -5.873 17.088", "Ta 10.409 -2.136 6.155", "N 8.999 -0.848 5.354", "Ta 8.690 -2.887 8.641", "N 7.211 -1.487 9.651", "Ta 8.654 -4.404 11.335", "N 7.211 -2.936 12.183", "Ta 8.652 -5.873 13.891", "N 7.211 -4.406 14.728", "Ta 8.654 -7.339 16.490", "N 7.211 -5.873 17.088", "Pt 1.442 -1.794 6.849"]}}, "clean_slab_r2SCAN": {"work_function_eV": {"upper_face": 5.45, "lower_face": 3.86}, "largest_move_from_the_crystal's_sites_ang": 1.84}, "rigid_opening_with_guests_r2SCAN": {"columns": ["opening_ang", "energy_J_per_m2", "traction_GPa", "largest_moment_muB"], "rows": ["0 | 0.0 | 0.23 | –", "0.25 | 0.515 | 34.7 | –", "0.45 | 1.302 | 42.0 | –", "0.65 | 2.13 | 39.8 | –", "0.9 | 3.024 | 31.7 | –", "1.4 | 4.014 | 9.36 | 0.55", "2.2 | 4.401 | 2.45 | 0.66", "apart | 4.624 | – | 0.66"]}, "rigid_opening_clean_r2SCAN": {"columns": ["opening_ang", "energy_J_per_m2", "traction_GPa", "largest_moment_muB"], "rows": ["0 | 0.0 | 0.01 | –", "0.25 | 0.727 | 50.0 | –", "0.45 | 1.879 | 62.3 | –", "0.51 | 2.256 | 62.9 | –", "0.65 | 3.128 | 60.9 | –", "0.9 | 4.535 | 50.7 | –", "1.4 | 6.119 | 12.6 | 0.72", "2.2 | 6.695 | 3.99 | 0.78", "apart | 6.938 | – | 0.2"]}, "notes_on_the_results": {"doubts": ["From either of two starts, a single point for PBEsol's value kept under half the moments of the state that it repeats, so it may be another magnetic state's.", "From either of two starts, a single point for RPBE's value kept under half the moments of the state that it repeats, so it may be another magnetic state's.", "r²SCAN gave the host's atoms at the faces moments of up to 0.66 μB, though the crystal isn't a magnet. It tends to overstate metals' magnetism.", "Even in the plane's own cell, the clean faces are a reconstruction that the search found, and which may need heat to form. Relaxed as they were cut, their work without spin is 1.98 J/m², or 48%, higher."]}, "run_times": ["r²SCAN relaxation of the crystal, in VASP (2 atoms): 229 s on 16 vCPUs (AMD EPYC).", "a search of cuts and their faces on the learned potential PET-MAD (10 atoms): 109 s on 16 vCPUs (AMD EPYC).", "r²SCAN relaxation of a slab, in VASP, 2 runs (10 atoms): 263 to 290 s each on 16 vCPUs (AMD EPYC).", "r²SCAN trial of moments, in VASP (10 atoms): 219 s on 16 vCPUs (AMD EPYC).", "r²SCAN relaxation of a slab, from a shake, in VASP (10 atoms): 478 s on 16 vCPUs (AMD EPYC).", "a search of faces in a wider cell on the learned potential PET-MAD (40 atoms): 562 s on 16 vCPUs (AMD EPYC).", "r²SCAN relaxation of a slab, in VASP, 2 runs (40 atoms): 622 to 1,918 s each on 32 vCPUs (AMD EPYC).", "r²SCAN trial of moments, in VASP, 6 runs (40 atoms): 1,123 to 1,871 s each on 32 vCPUs (AMD EPYC, Intel Xeon).", "r²SCAN relaxation of a slab, from a shake, in VASP (40 atoms): 2,639 s on 32 vCPUs (AMD EPYC).", "a search of a guest's sites on the learned potential PET-MAD (40 atoms): 141 s on 16 vCPUs (AMD EPYC).", "r²SCAN single point of the closed cell, in VASP, 3 runs (40 atoms): 424 to 1,903 s each on 32 vCPUs (AMD EPYC, Intel Xeon).", "r²SCAN single point of a slab, in VASP, 4 runs (40 atoms): 1,896 to 6,333 s each on 32 vCPUs (AMD EPYC).", "r²SCAN single point of a partly opened cut, in VASP, 13 runs (40 atoms): 965 to 11,654 s each on 32 vCPUs (AMD EPYC, Intel Xeon).", "PBEsol relaxation of the crystal, in VASP (2 atoms): 56 s on 16 vCPUs (AMD EPYC).", "PBEsol single point of the closed cell, in VASP, 2 runs (40 atoms): 699 to 1,897 s each on 32 vCPUs (AMD EPYC, Intel Xeon).", "PBEsol single point of a slab, in VASP, 6 runs (40 atoms): 795 to 6,475 s each on 32 vCPUs (AMD EPYC, Intel Xeon).", "PBEsol single point of a partly opened cut, in VASP, 2 runs (40 atoms): 984 to 1,772 s each on 32 vCPUs (AMD EPYC).", "RPBE relaxation of the crystal, in VASP (2 atoms): 53 s on 16 vCPUs (AMD EPYC).", "RPBE single point of the closed cell, in VASP, 2 runs (40 atoms): 761 to 3,899 s each on 32 vCPUs (AMD EPYC).", "RPBE single point of a slab, in VASP, 5 runs (40 atoms): 1,076 to 4,804 s each on 32 vCPUs (AMD EPYC, Intel Xeon).", "RPBE single point of a partly opened cut, in VASP, 2 runs (40 atoms): 906 to 1,520 s each on 32 vCPUs (AMD EPYC, Intel Xeon).", "r²SCAN+rVV10 single point of the closed cell, in VASP, 2 runs (40 atoms): 1,363 to 3,083 s each on 32 vCPUs (AMD EPYC).", "r²SCAN+rVV10 single point of a slab, in VASP, 4 runs (40 atoms): 1,688 to 7,217 s each on 32 vCPUs (AMD EPYC, Intel Xeon).", "r²SCAN+rVV10 single point of a partly opened cut, in VASP, 2 runs (40 atoms): 1,014 to 1,887 s each on 32 vCPUs (AMD EPYC, Intel Xeon).", "r²SCAN relaxation of the crystal with its guest, in VASP, 4 runs (40 atoms): 1,624 to 2,421 s each on 32 vCPUs (AMD EPYC)."]}